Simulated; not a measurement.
{"material": "P4₂/mcm AgTaF₆(102) on F-43m BAs(110)", "family": "junctions of semiconductors and insulators", "design": {"substrate": "BAs", "film": "AgTaF6", "fit": 1}, "method": "One abrupt interface between two stoichiometric slabs in vacuum, at 0 K, with the film strained to the substrate. Indices are on the axes of each space group's standard setting. Each crystal was relaxed beforehand in r²SCAN+rVV10 in VASP. The learned potential PET-MAD ranked its faces and endings, and with D3 chose the arrangement, and but for magnetic metals and some other magnets set the film's thinning and inner displacements and each slab's far face, which DFT holds as they are. r²SCAN+rVV10 in our DFT code (PAW, 480 eV, dipole correction) relaxed up to 6 Å on each side of the interface, and the same atoms of each slab alone, for up to three pairs of endings. The values are those of the pair with the highest work of separation less the cost of its two cuts, which is the potential's less what the bare slabs gain in DFT. Band edges are those of the unstrained bulk crystals in HSE06, plus any spin–orbit shift from r²SCAN in VASP, lined up by the atoms' potentials in each slab's middle, and followed to the interface along any field there.", "check_against_measurements": {"summary": "The valence offsets were compared with published measurements on 103 pairs, whatever face was measured, and the conduction offsets on 40, many of them derived from measured gaps. They were 0.91 and 0.93 eV off (root mean square). Half of the valence offsets were within 0.38 eV, but 19 missed by over 1 eV, and the worst by 3.9 eV. Sorted afterwards, those with a face that is said to be made neutral by a partly filled plane, or with a warning of a field, did no better than predicting no change, and those with a gap of over 6 eV were about 1.2 eV off. The work and the dipole are unchecked. About a fifth of the library was added after this comparison: most of its magnets, ordered alloys and semimetals, every crystal of over 24 atoms, and those with Pr, Nd or a noble gas.", "properties": {"valence offset": {"bar": "missed, with a mean error in a change of 0.92 eV, against a bar of 0.35 and 1.76 for predicting no change", "least_change_taken_as_resolved": "0.95 eV"}, "conduction offset": {"bar": "missed, with a mean error in a change of 0.70 eV, against a bar of 0.35 and 1.42 for predicting no change", "least_change_taken_as_resolved": "0.95 eV"}}}, "known_limit": "Our DFT code often warns that a k-mesh, which is shifted off Γ, lacks the crystal's symmetry. For 107 bulk crystals with that warning, the HSE06 gaps were within 0.1 eV of VASP's. Its effect on the slabs is untested.", "warnings": ["Nothing tests how far the two crystals would react in time, or whether this interface could be grown. Other faces, endings or oxygen contents can give very different values."], "caution": "Some of these results are doubtful; see the notes after them.", "substrate": {"formula": "BAs", "space_group": "F-43m", "lattice_lengths_A": [4.78, 4.78, 4.78], "face": "(110)", "cells_in_the_ending": 1, "outer_planes_before_relaxing": "BAs, BAs at 1.7 Å", "on_the_relaxed_bare_face": "each element's outermost atom lies at a depth of 0.0 Å for As and 0.5 Å for B", "hse06_gap_eV": 1.75, "r2scan_rvv10_gap_without_spin_orbit_coupling_eV": 1.34, "spin_orbit_coupling_included": true, "bare_ionisation_energy_eV": 5.45, "bare_electron_affinity_eV": 3.69}, "film": {"formula": "AgTaF6", "space_group": "P4_2/mcm", "lattice_lengths_A": [4.951, 4.951, 9.277], "face": "(102)", "cells_in_the_ending": 1, "outer_planes_before_relaxing": "F₂, F₂ at 0.7 Å, F₂ at 1.3 Å, Ag₂Ta₂ at 1.6 Å (the cut goes through a plane of F₄, and leaves it partly filled, with F₂)", "on_the_relaxed_bare_face": "each element's outermost atom lies at a depth of 0.0 Å for F, 1.6 Å for Ta and 2.0 Å for Ag", "note": "The lattice lengths are the unstrained crystal's, and the bare levels the strained film's.", "hse06_gap_eV": 5.2, "r2scan_rvv10_gap_without_spin_orbit_coupling_eV": 3.81, "spin_orbit_coupling_included": true, "bare_ionisation_energy_eV": 8.63, "bare_electron_affinity_eV": 3.43}, "fit": "1 cell of AgTaF₆(102) on 4 of BAs(110), with [010] along [001], in 64.6 Å² and 208 atoms; the film is strained by −0.4% and −3.4% in the plane and +3.0% along its normal", "values": {"valence_offset_eV": -2.38, "conduction_offset_eV": 1.06, "work_of_separation_J_per_m2": 0.74, "shortest_distance_across_A": 1.47, "interface_dipole_eV": 0.8, "alignment": "straddling (type I), with the lower conduction edge in BAs and the higher valence edge in BAs"}, "standard_errors": {}, "definitions": {"valence_offset_eV": "The film's valence edge less the substrate's.", "conduction_offset_eV": "The film's conduction edge less the substrate's.", "work_of_separation_J_per_m2": "The energy to part the interface into two relaxed slabs, with the film still strained.", "shortest_distance_across_A": "The shortest distance between an atom of the substrate and one of the film.", "interface_dipole_eV": "How far joining raises the film's levels against the substrate's, from where a common vacuum level puts them."}, "search": ["the learned potential PET-MAD, with D3's dispersion, relaxed 32 placings, and has a work of separation of 0.79 J/m² for this one", "BAs ends, before relaxing and in one cell of its face, in BAs, BAs at 1.7 Å", "AgTaF₆ ends, before relaxing and in one cell of its face, in F₂, F₂ at 0.7 Å, F₂ at 1.3 Å, Ag₂Ta₂ at 1.6 Å (the cut goes through a plane of F₄, and leaves it partly filled, with F₂)"], "other_endings": [], "bonding": "shortest distance across 1.47 Å (F–B, the film's atom first); contacts within 1.17 times their covalent radii and 0.7 Å of both atoms' shortest: F–B 3.1 per nm² at 1.47–1.48 Å, Ag–B 3.1 per nm² at 2.46–2.48 Å, Ag–As 6.2 per nm² at 2.71–2.78 Å", "structure": {"cell_A": [[0.0, 4.78, 0.0], [-13.521, 0.0, 0.0], [0.0, 0.0, 60.48]], "symbols": "B As B As B As B As B As B As B As B As B As B As B As B As B As B As B As B As B As B As B As B As B As B As B As B As B As B As B As B As B As B As B As B As B As B As B As B As B As B As B As B As B As B As B As B As B As B As B As B As B As B As B As B As B As B As B As B As F F F F F F Ag Ag Ta Ta F F F F F F F F F F F F Ag Ag Ta Ta F F F F F F F F F F F F Ag Ag Ta Ta F F F F F F F F F F F F Ag Ag Ta Ta F F F F F F F F F F F F Ag Ag Ta Ta F F F F F F F F F F F F Ag Ag Ta Ta F F F F F F", "substrate_atoms": 112, "positions_from_the_learned_potential_A": [[-8.45, 2.12, 8.47], [-10.14, 1.12, 7.94], [-10.14, 4.78, 9.76], [-8.45, 3.61, 9.78], [-8.45, 2.38, 11.48], [-10.14, 1.19, 11.47], [-10.14, 0.0, 13.16], [-8.45, 3.59, 13.16], [-8.45, 2.39, 14.85], [-10.14, 1.2, 14.85], [-10.14, 0.0, 16.54], [-8.45, 3.59, 16.54], [-8.45, 2.39, 18.23], [-10.14, 1.2, 18.23], [-10.14, 4.78, 19.92], [-8.45, 3.59, 19.92], [-8.45, 2.39, 21.61], [-10.14, 1.2, 21.61], [-10.14, 0.0, 23.3], [-8.45, 3.59, 23.3], [-8.45, 2.39, 24.99], [-10.14, 1.2, 24.99], [-10.14, 0.01, 26.69], [-8.46, 3.58, 26.68], [-8.46, 2.39, 28.37], [-10.14, 1.18, 28.4], [-10.15, 4.67, 30.09], [-8.39, 3.51, 30.12], [-5.07, 2.12, 8.47], [-6.76, 1.12, 7.94], [-6.76, 4.78, 9.76], [-5.07, 3.61, 9.78], [-5.07, 2.38, 11.48], [-6.76, 1.19, 11.47], [-6.76, 0.0, 13.16], [-5.07, 3.59, 13.16], [-5.07, 2.39, 14.85], [-6.76, 1.2, 14.85], [-6.76, 0.0, 16.54], [-5.07, 3.59, 16.54], [-5.07, 2.39, 18.23], [-6.76, 1.2, 18.23], [-6.76, 4.78, 19.92], [-5.07, 3.59, 19.92], [-5.07, 2.39, 21.61], [-6.76, 1.2, 21.61], [-6.76, 0.0, 23.3], [-5.07, 3.59, 23.3], [-5.07, 2.39, 24.99], [-6.76, 1.2, 24.99], [-6.76, 4.76, 26.65], [-5.06, 3.58, 26.67], [-5.06, 2.38, 28.36], [-6.76, 1.22, 28.31], [-6.76, 4.64, 29.78], [-5.14, 3.5, 30.1], [-1.69, 2.12, 8.47], [-3.38, 1.12, 7.94], [-3.38, 4.78, 9.76], [-1.69, 3.61, 9.78], [-1.69, 2.38, 11.48], [-3.38, 1.19, 11.47], [-3.38, 0.0, 13.16], [-1.69, 3.59, 13.16], [-1.69, 2.39, 14.85], [-3.38, 1.2, 14.85], [-3.38, 0.0, 16.54], [-1.69, 3.59, 16.54], [-1.69, 2.39, 18.23], [-3.38, 1.2, 18.23], [-3.38, 4.78, 19.92], [-1.69, 3.59, 19.92], [-1.69, 2.39, 21.61], [-3.38, 1.2, 21.61], [-3.38, 0.0, 23.3], [-1.69, 3.59, 23.3], [-1.69, 2.39, 24.99], [-3.38, 1.2, 24.99], [-3.38, 0.0, 26.69], [-1.7, 3.58, 26.68], [-1.7, 2.39, 28.37], [-3.38, 1.16, 28.4], [-3.38, 4.64, 30.09], [-1.62, 3.48, 30.14], [-11.83, 2.12, 8.47], [-0.0, 1.12, 7.94], [-0.0, 4.78, 9.76], [-11.83, 3.61, 9.78], [-11.83, 2.38, 11.48], [-13.52, 1.19, 11.47], [0.0, 0.0, 13.16], [-11.83, 3.59, 13.16], [-11.83, 2.39, 14.85], [0.0, 1.2, 14.85], [0.0, 0.0, 16.54], [-11.83, 3.59, 16.54], [-11.83, 2.39, 18.23], [0.0, 1.2, 18.23], [0.0, 4.78, 19.92], [-11.83, 3.59, 19.92], [-11.83, 2.39, 21.61], [0.0, 1.2, 21.61], [0.0, 0.0, 23.3], [-11.83, 3.59, 23.3], [-11.83, 2.39, 24.99], [0.0, 1.2, 24.99], [-13.52, 4.76, 26.65], [-11.82, 3.58, 26.68], [-11.82, 2.39, 28.37], [-0.0, 1.21, 28.32], [-0.0, 4.63, 29.79], [-11.89, 3.5, 30.12], [-7.55, 1.48, 52.54], [-0.76, 4.47, 52.49], [-2.26, 1.8, 51.54], [-9.07, 4.19, 51.57], [-12.95, 1.73, 51.41], [-6.23, 4.19, 51.48], [-4.38, 3.1, 50.55], [-11.11, 2.94, 50.56], [-0.91, 0.63, 50.88], [-7.69, 0.55, 50.93], [-2.32, 4.26, 50.27], [-9.06, 1.72, 50.3], [-13.18, 4.22, 50.01], [-6.39, 1.69, 50.08], [-7.71, 4.32, 49.28], [-0.94, 1.61, 49.22], [-3.69, 1.59, 48.83], [-10.44, 4.44, 48.82], [-11.69, 1.96, 48.16], [-4.95, 4.1, 48.15], [-9.07, 1.56, 47.54], [-2.33, 4.47, 47.53], [-0.57, 2.87, 47.3], [-7.36, 3.2, 47.28], [-10.7, 0.63, 47.2], [-3.94, 0.65, 47.2], [-12.32, 4.46, 46.9], [-5.56, 1.61, 46.89], [-9.72, 4.11, 46.22], [-2.93, 1.95, 46.25], [-4.18, 4.45, 45.58], [-10.92, 1.61, 45.58], [-0.1, 1.6, 45.34], [-6.88, 4.44, 45.33], [-8.08, 1.94, 44.7], [-1.35, 4.09, 44.67], [-5.48, 1.59, 44.06], [-12.25, 4.48, 44.06], [-10.48, 2.96, 43.71], [-3.72, 3.1, 43.72], [-7.1, 0.64, 43.72], [-0.34, 0.64, 43.72], [-8.72, 4.47, 43.37], [-1.96, 1.57, 43.37], [-6.12, 4.11, 42.73], [-12.85, 1.95, 42.77], [-0.58, 4.45, 42.09], [-7.32, 1.61, 42.09], [-10.02, 1.6, 41.86], [-3.28, 4.44, 41.85], [-4.48, 1.94, 41.21], [-11.27, 4.09, 41.18], [-1.88, 1.59, 40.57], [-8.65, 4.48, 40.57], [-6.88, 2.96, 40.23], [-0.12, 3.1, 40.23], [-3.5, 0.64, 40.23], [-10.26, 0.64, 40.23], [-5.12, 4.47, 39.88], [-11.88, 1.57, 39.88], [-2.52, 4.11, 39.25], [-9.25, 1.95, 39.28], [-10.5, 4.45, 38.6], [-3.72, 1.61, 38.61], [-6.42, 1.6, 38.37], [-13.2, 4.44, 38.36], [-0.87, 1.94, 37.73], [-7.67, 4.09, 37.69], [-11.8, 1.82, 37.31], [-5.05, 4.21, 37.32], [-2.98, 3.17, 37.0], [-9.74, 2.87, 37.02], [-13.25, 0.73, 36.76], [-6.49, 0.53, 36.76], [-1.23, 4.49, 36.15], [-7.99, 1.57, 36.16], [-12.02, 4.34, 35.9], [-5.25, 1.7, 35.91], [-6.68, 4.3, 35.19], [-13.44, 1.74, 35.18], [-2.65, 1.93, 34.95], [-9.47, 4.16, 34.98], [-10.53, 1.67, 34.74], [-3.71, 4.43, 34.76], [-8.46, 0.99, 33.05], [-1.68, 0.34, 32.98], [-13.48, 1.71, 31.43], [-6.73, 1.75, 31.39], [-10.13, 0.31, 33.52], [-3.35, 0.99, 33.51], [-11.96, 0.45, 33.03], [-5.19, 0.82, 33.07], [-10.17, 3.35, 32.76], [-3.44, 2.73, 32.76], [-3.42, 0.69, 31.29], [-10.15, 0.73, 31.3]], "relaxed_positions_A": [[-8.45, 2.12, 8.47], [-10.14, 1.12, 7.94], [-10.14, 4.78, 9.76], [-8.45, 3.61, 9.78], [-8.45, 2.38, 11.48], [-10.14, 1.19, 11.47], [-10.14, 0.0, 13.16], [-8.45, 3.59, 13.16], [-8.45, 2.39, 14.85], [-10.14, 1.2, 14.85], [-10.14, 0.0, 16.54], [-8.45, 3.59, 16.54], [-8.45, 2.39, 18.23], [-10.14, 1.2, 18.23], [-10.14, 4.78, 19.92], [-8.45, 3.59, 19.92], [-8.45, 2.39, 21.61], [-10.14, 1.2, 21.61], [-10.14, 0.0, 23.3], [-8.45, 3.59, 23.3], [-8.45, 2.39, 24.99], [-10.14, 1.2, 24.99], [-10.14, 0.01, 26.69], [-8.46, 3.58, 26.68], [-8.46, 2.4, 28.37], [-10.14, 1.18, 28.42], [-10.14, 4.68, 30.1], [-8.4, 3.5, 30.18], [-5.07, 2.12, 8.47], [-6.76, 1.12, 7.94], [-6.76, 4.78, 9.76], [-5.07, 3.61, 9.78], [-5.07, 2.38, 11.48], [-6.76, 1.19, 11.47], [-6.76, 0.0, 13.16], [-5.07, 3.59, 13.16], [-5.07, 2.39, 14.85], [-6.76, 1.2, 14.85], [-6.76, 0.0, 16.54], [-5.07, 3.59, 16.54], [-5.07, 2.39, 18.23], [-6.76, 1.2, 18.23], [-6.76, 4.78, 19.92], [-5.07, 3.59, 19.92], [-5.07, 2.39, 21.61], [-6.76, 1.2, 21.61], [-6.76, 0.0, 23.3], [-5.07, 3.59, 23.3], [-5.07, 2.39, 24.99], [-6.76, 1.2, 24.99], [-6.76, 4.75, 26.65], [-5.06, 3.58, 26.68], [-5.06, 2.38, 28.36], [-6.76, 1.22, 28.32], [-6.76, 4.62, 29.77], [-5.13, 3.48, 30.15], [-1.69, 2.12, 8.47], [-3.38, 1.12, 7.94], [-3.38, 4.78, 9.76], [-1.69, 3.61, 9.78], [-1.69, 2.38, 11.48], [-3.38, 1.19, 11.47], [-3.38, 0.0, 13.16], [-1.69, 3.59, 13.16], [-1.69, 2.39, 14.85], [-3.38, 1.2, 14.85], [-3.38, 0.0, 16.54], [-1.69, 3.59, 16.54], [-1.69, 2.39, 18.23], [-3.38, 1.2, 18.23], [-3.38, 4.78, 19.92], [-1.69, 3.59, 19.92], [-1.69, 2.39, 21.61], [-3.38, 1.2, 21.61], [-3.38, 0.0, 23.3], [-1.69, 3.59, 23.3], [-1.69, 2.39, 24.99], [-3.38, 1.2, 24.99], [-3.38, 0.01, 26.69], [-1.7, 3.58, 26.69], [-1.69, 2.39, 28.37], [-3.38, 1.16, 28.42], [-3.38, 4.65, 30.1], [-1.63, 3.47, 30.18], [-11.83, 2.12, 8.47], [-0.0, 1.12, 7.94], [-0.0, 4.78, 9.76], [-11.83, 3.61, 9.78], [-11.83, 2.38, 11.48], [-13.52, 1.19, 11.47], [0.0, 0.0, 13.16], [-11.83, 3.59, 13.16], [-11.83, 2.39, 14.85], [0.0, 1.2, 14.85], [0.0, 0.0, 16.54], [-11.83, 3.59, 16.54], [-11.83, 2.39, 18.23], [0.0, 1.2, 18.23], [0.0, 4.78, 19.92], [-11.83, 3.59, 19.92], [-11.83, 2.39, 21.61], [0.0, 1.2, 21.61], [0.0, 0.0, 23.3], [-11.83, 3.59, 23.3], [-11.83, 2.39, 24.99], [0.0, 1.2, 24.99], [-13.52, 4.76, 26.65], [-11.82, 3.58, 26.68], [-11.83, 2.39, 28.37], [-0.0, 1.22, 28.33], [-0.0, 4.61, 29.79], [-11.88, 3.49, 30.17], [-7.57, 1.49, 52.52], [-0.78, 4.48, 52.46], [-2.27, 1.81, 51.51], [-9.09, 4.2, 51.55], [-12.97, 1.74, 51.39], [-6.25, 4.21, 51.46], [-4.4, 3.11, 50.52], [-11.13, 2.95, 50.53], [-0.93, 0.64, 50.86], [-7.7, 0.56, 50.91], [-2.33, 4.27, 50.25], [-9.08, 1.73, 50.27], [-13.2, 4.24, 49.99], [-6.41, 1.71, 50.06], [-7.73, 4.34, 49.26], [-0.95, 1.62, 49.2], [-3.71, 1.61, 48.81], [-10.46, 4.46, 48.79], [-11.7, 1.98, 48.14], [-4.97, 4.12, 48.13], [-9.08, 1.57, 47.52], [-2.35, 4.48, 47.5], [-0.59, 2.88, 47.28], [-7.38, 3.22, 47.25], [-10.72, 0.65, 47.17], [-3.96, 0.66, 47.17], [-12.34, 4.48, 46.87], [-5.58, 1.62, 46.87], [-9.74, 4.12, 46.2], [-2.95, 1.97, 46.23], [-4.2, 4.47, 45.55], [-10.94, 1.62, 45.56], [-0.12, 1.61, 45.32], [-6.9, 4.45, 45.31], [-8.09, 1.95, 44.68], [-1.36, 4.11, 44.64], [-5.5, 1.6, 44.04], [-12.27, 4.49, 44.04], [-10.5, 2.97, 43.69], [-3.74, 3.11, 43.69], [-7.12, 0.65, 43.69], [-0.36, 0.65, 43.69], [-8.74, 4.48, 43.35], [-1.97, 1.58, 43.34], [-6.14, 4.12, 42.71], [-12.87, 1.97, 42.74], [-0.6, 4.47, 42.07], [-7.34, 1.62, 42.07], [-10.04, 1.61, 41.83], [-3.3, 4.45, 41.82], [-4.49, 1.95, 41.19], [-11.29, 4.11, 41.16], [-1.9, 1.6, 40.55], [-8.67, 4.49, 40.55], [-6.9, 2.97, 40.2], [-0.14, 3.11, 40.21], [-3.52, 0.65, 40.2], [-10.28, 0.65, 40.21], [-5.14, 4.48, 39.86], [-11.89, 1.58, 39.86], [-2.54, 4.12, 39.22], [-9.27, 1.97, 39.25], [-10.52, 4.47, 38.58], [-3.74, 1.62, 38.58], [-6.44, 1.61, 38.35], [-13.22, 4.45, 38.34], [-0.89, 1.95, 37.7], [-7.69, 4.11, 37.67], [-11.81, 1.83, 37.31], [-5.06, 4.22, 37.31], [-3.0, 3.17, 36.95], [-9.76, 2.89, 36.97], [-13.26, 0.75, 36.74], [-6.5, 0.53, 36.74], [-1.22, 4.49, 36.12], [-7.97, 1.59, 36.13], [-12.02, 4.36, 35.89], [-5.25, 1.69, 35.89], [-6.68, 4.28, 35.18], [-13.44, 1.78, 35.18], [-2.63, 1.9, 34.95], [-9.45, 4.21, 34.98], [-10.54, 1.68, 34.75], [-3.7, 4.44, 34.78], [-8.44, 1.03, 33.08], [-1.67, 0.32, 33.0], [-13.47, 1.66, 31.47], [-6.71, 1.68, 31.41], [-10.12, 0.34, 33.52], [-3.34, 0.98, 33.51], [-11.96, 0.47, 33.05], [-5.18, 0.77, 33.09], [-10.17, 3.37, 32.79], [-3.47, 2.74, 32.81], [-3.41, 0.7, 31.3], [-10.14, 0.75, 31.32]], "largest_force_eV_per_A": 0.063}, "notes_on_the_results": {"warnings": ["AgTaF₆'s bare levels, and so the dipole, are those of its partly filled plane, and may be far from a real surface's. So may the line-up, where the crystals hardly bond.", "The joined cell has rearranged, moving an atom of Ag in AgTaF₆ by 2.3 Å, and another search could end elsewhere.", "In the joined cell, through much of the slab of AgTaF₆, some distances between neighbours have changed by about 0.4 Å beyond any strain, so it may no longer have the structure that is named."]}, "run_times": ["structure search with the learned potential PET-MAD and D3 (208 atoms): 782 s on 16 vCPUs (AMD EPYC).", "r²SCAN+rVV10 potentials and edges of a bulk crystal in our DFT code, 2 runs (2 to 16 atoms): 4 to 7 s each on 16 vCPUs (AMD EPYC).", "HSE06 band edges of a bulk crystal in our DFT code, 2 runs (2 to 16 atoms): 8 to 9 s each on 16 vCPUs (AMD EPYC, Intel Xeon).", "r²SCAN+rVV10 relaxation of a slab in our DFT code, 3 runs (96 to 208 atoms): 115 to 1,791 s each on 16 vCPUs (AMD EPYC).", "r²SCAN+rVV10 single point of a slab in our DFT code, 3 runs (96 to 208 atoms): 65 to 407 s each on 16 vCPUs (AMD EPYC, Intel Xeon)."]}